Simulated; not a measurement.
{"property": "binding of a point defect to a dislocation", "host": "Ru", "host_structure": "hcp", "dislocation": "basal ⟨a⟩ edge dislocation", "burgers_vector": "1/3⟨11-20⟩, 2.69 Å long", "line": "⟨1-100⟩", "glide_plane": "(0001)", "defect": "interstitial Ru", "series": ["Interstitials at the basal ⟨a⟩ edge dislocation in Ru, by defect", "Interstitial Ru at the dislocations of Ru, by dislocation", "Interstitial Ru at the basal ⟨a⟩ edge dislocation in hcp elements, by host"], "definition": "The defect's energy in the perfect crystal less that at its best place found at the core, each over the same cell without it, so that a positive value means attraction. The defect is defined by the atoms added and removed, and may take any shape.", "cell": "A periodic cell of 744 atoms, 9.3 Å long along the line, has two straight dislocations of opposite sign. Each lies 23 Å from the nearest other, and the cell was strained to cancel its mean normal stresses across the line, which leaves shear stresses of up to 1.7 GPa. Like dislocations repeat every 42 Å on a glide plane, which makes a split or spread core narrower than a lone one. One dislocation takes the defect.", "method": "Plane-wave PAW DFT in our DFT code, at 0 K, with no vibrations or spin–orbit coupling. Every run has a cutoff of 330 eV (the middle of its fade, and below the program's default for many elements), with our DFT code's larger frozen core for Ru, and Gaussian smearing of 0.25 eV. PBEsol relaxed the structures, at its own lattice. The values in r²SCAN and RPBE are single points on those, scaled to each one's own volume. Each supercell's energy follows our DFT code's search for lower electronic states, magnetic ones included. The reference is a perfect supercell of 256 atoms with the same length along the line. Forces are under 0.02 eV/Å, with the atoms over 11 Å across the line from the defect held, on a 1×1×2 k-mesh that is shifted by a quarter step. Half-shifted meshes of 2×2×6 and 3×3×7 in the two cells, run from the same moments with no new search, change PBEsol's binding by +0.05 eV, which is added to each method's value. They also decide between places within 0.08 eV.", "search": "At the core the learned potential PET-MAD made 80 relaxations, from unlike hollows and other places and from random leaps. DFT relaxed 3 structures: the lowest of those. The perfect crystal was searched likewise, with 2 in DFT.", "known_errors": "This kind of calculation narrowly missed its check against measurements. r²SCAN gave 9 of 13 bindings within a factor of 1.5 (median error 18%), while H in Al, N in Fe, O in Ta and Ag in Al were 36 to 70% too weak. Differences between like cases had 13 of 16 signs right, but a median error of 53%, where 50% was allowed. That covers only the hosts Al, Fe, Ni, Cu, Ag, Ta and W. In a test with embedded-atom potentials, this cell bound a vacancy 35% more strongly in Mg and 9% more strongly in Zr than a cell over twice as wide. In 5 DFT repeats, a line at least half as long again changed the binding by 0.015 eV (3%) on average. In 11 random cases, a search twice as wide and from another seed changed none by over 0.03 eV (3%). On nine bindings in Al, Cu, Mo and W, eight of them in smaller cells, r²SCAN in VASP differed by 0.012 eV (2%) on average, and by at most 0.035 eV (9%). On 27 in Al, Nb and Ta it differed by 0.029 eV (4%) on average, and most for Fe, whose moments differed too: by 0.12 eV (14%) in Ta, and by 0.23 eV in Nb, where our DFT code found no binding. In 58 tests of r²SCAN, PBEsol and RPBE on small cells, these settings gave forces within 0.5% of those at 600 eV with the default cores.", "doubts": ["Some of these results are doubtful; see the notes after them."], "binding_energy_eV": {"PBEsol": 8.13, "r²SCAN": 7.96, "RPBE": 7.41}, "agreement": "All find attraction. They span 0.72 eV, or 9% of their mean size.", "by_place": {"about": "PBEsol's binding at each unlike place that it relaxed, on the relaxations' mesh, plus the finer meshes' change of the best place's binding. So the other rows can be 0.1 eV off.", "columns": ["x from the core's middle (Å)", "y", "the clean site's volume (% over the crystal's)", "nearest atoms", "binding (eV)"], "rows": [[0.1, 1.7, 6.8, "a central Ru with 10 Ru at 2.35–2.97 Å", 8.13], [-0.5, 1.7, 6.1, "8 Ru at 0.62–2.85 Å from the defect's middle", 8.09], [-1.0, 1.7, 7.3, "a central Ru with 8 Ru at 2.34–2.93 Å", 8.09]]}, "structures_in_PBEsol": {"about": "Of the main states. Atoms are given in Å from the middle of the defect, with z along the line, and at the core y normal to (0001). The crystal's nearest neighbours are 2.66 Å apart. An interstitial's clean site is the six nearest atoms of the clean cell.", "clean_core": {"atoms_unlike_the_crystal's_by_common_neighbour_analysis_in_4.66_ang_of_line": {"fcc": 4, "other": 10}}, "at_the_core": {"ang_from_the_core's_middle": 1.7, "side": "away from the extra half-plane (stretched)", "clean_site's_Voronoi_volume_percent_over_the_crystal's": 6.8, "nearest_atoms": "a central Ru with 10 Ru at 2.35–2.97 Å", "host_atoms_that_moved_over_0.3_bonds": 3, "moment_added_to_the_cell_muB": 0.0, "atoms": ["Ru 0.14 0.00 0.24", "Ru -2.09 0.00 -0.57", "Ru 2.34 0.02 -0.60", "Ru 0.12 2.18 -1.25", "Ru 0.13 -2.31 1.03", "Ru 0.14 -0.06 2.60", "Ru -0.40 0.05 -2.68", "Ru -1.41 2.08 1.07", "Ru -1.08 -2.18 -1.35", "Ru 1.67 2.08 1.06", "Ru 1.33 -2.14 -1.40", "Ru -2.35 -2.15 0.96", "Ru 2.60 -2.15 0.97", "Ru -3.18 0.13 1.85", "Ru 3.43 0.13 1.83", "Ru -2.89 2.29 -1.27"]}, "in_the_perfect_crystal": {"nearest_atoms": "a central Ru with 8 Ru at 2.11–2.70 Å", "host_atoms_that_moved_over_0.3_bonds": 1, "moment_added_to_the_cell_muB": 0.0, "atoms": ["Ru 0.17 -0.19 -0.01", "Ru -1.19 1.42 -0.04", "Ru 1.02 -1.81 1.17", "Ru -0.69 -1.55 -1.68", "Ru 2.28 0.88 0.08", "Ru 0.75 0.78 -2.32", "Ru -1.99 -1.42 0.88", "Ru 0.75 0.76 2.43", "Ru 2.10 -1.39 -1.46", "Ru 0.75 2.92 0.88", "Ru -1.99 0.72 -2.33", "Ru -1.98 0.75 2.42", "Ru -0.57 3.03 -1.64", "Ru -0.62 -1.38 3.19", "Ru -3.47 0.67 0.11", "Ru -0.62 -3.54 0.09", "Ru 3.49 -1.39 0.87", "Ru 2.09 2.90 -1.49", "Ru -3.31 -1.40 -1.48", "Ru -2.16 3.15 1.07"]}}, "notes_on_the_results": {"doubts": ["A self-interstitial's strain reaches much farther than those of the solutes on which the cells were tested. A dislocation with an edge component can absorb it as a step of climb, so the value is for one in each cell's length of line."]}, "run_times": ["PBEsol relaxation of the host alone in the dipole's cell, with a search for lower electronic states, in our DFT code (744 atoms): 293 s on one H200.", "a search of a defect's sites and shapes, with the learned potential PET-MAD, 2 runs (256 to 744 atoms): 820 to 893 s each on 16 vCPUs (AMD EPYC).", "PBEsol relaxation of the defect in the dipole's cell, with a search for lower electronic states, in our DFT code, 3 runs (745 atoms): 229 to 241 s each on one H100.", "PBEsol single point of the host alone in the dipole's cell, on a finer mesh, in our DFT code, 2 runs (744 atoms): 91 to 172 s each on one H200.", "PBEsol single point of the defect in the dipole's cell, on a finer mesh, in our DFT code, which lacked memory, which ended unfinished, 3 runs: 603 to 1,101 s each on 32 vCPUs (Intel Xeon).", "PBEsol single point of the defect in the dipole's cell, on a finer mesh, in our DFT code, 3 runs (745 atoms): 124 to 168 s each on one H100.", "r²SCAN single point of the defect in the dipole's cell, with a search for lower electronic states, in our DFT code (745 atoms): 385 s on one H100.", "r²SCAN single point of the host alone in the dipole's cell, with a search for lower electronic states, in our DFT code (744 atoms): 313 s on one H200.", "RPBE single point of the defect in the dipole's cell, with a search for lower electronic states, in our DFT code (745 atoms): 208 s on one H100.", "RPBE single point of the host alone in the dipole's cell, with a search for lower electronic states, in our DFT code (744 atoms): 185 s on one H200.", "PBEsol relaxation of the host alone in the perfect supercell, with a search for lower electronic states, in our DFT code (256 atoms): 671 s on 16 vCPUs (AMD EPYC).", "PBEsol relaxation of the defect in the perfect supercell, with a search for lower electronic states, in our DFT code, 2 runs (257 atoms): 41 to 43 s each on one H100.", "PBEsol single point of the host alone in the perfect supercell, on a finer mesh, in our DFT code (256 atoms): 28 s on one H200.", "PBEsol single point of the defect in the perfect supercell, on a finer mesh, in our DFT code, 2 runs (257 atoms): 34 to 36 s each on one H100.", "r²SCAN single point of the defect in the perfect supercell, with a search for lower electronic states, in our DFT code (257 atoms): 41 s on one H100.", "r²SCAN single point of the host alone in the perfect supercell, with a search for lower electronic states, in our DFT code (256 atoms): 1,040 s on 16 vCPUs (AMD EPYC).", "RPBE single point of the defect in the perfect supercell, with a search for lower electronic states, in our DFT code (257 atoms): 27 s on one H100.", "RPBE single point of the host alone in the perfect supercell, with a search for lower electronic states, in our DFT code (256 atoms): 582 s on 16 vCPUs (AMD EPYC)."]}